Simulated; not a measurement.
{"step": "CNH* → NH* + C*", "face": "Rh(111)", "method": "r²SCAN+rVV10 single points in two plane-wave PAW programs, our DFT code and VASP 6.6.1 (at 600 eV, mostly on its GW or hard potentials, with real-space projectors and from a rough start in RPBE), on a saddle and the minima on its two sides, as rev-vdW-DF2 made them from a learned potential's path. They share the slab of 64 atoms, the k-mesh and the smearing. Both values are without spin, so that they can be compared. rev-vdW-DF2 found no moment at the saddle, though r²SCAN may have a lower, magnetic state. The minima needn't be the lowest states of the reactants and products, and a star marks what is adsorbed. This tests the programs, and says nothing of the functional's own error.", "bonded": {"before": "C to 3 Rh; N to 1 Rh", "top": "C to 3 Rh; N to 3 Rh", "after": "C to 3 Rh; N to 3 Rh"}, "top_above_the_minimum_before_it_eV": {"our DFT code": 1.366, "VASP": 1.367, "difference": "0.001 eV, 0.1% of their mean size"}, "top_above_the_minimum_after_it_eV": {"our DFT code": 0.318, "VASP": 0.32, "difference": "0.002 eV, 0.6% of their mean size"}, "run_times": ["r²SCAN+rVV10 single point on a slab in our DFT code, with a search for lower electronic states, 3 runs (67 atoms): 149 to 205 s each on 16 vCPUs (AMD EPYC)."]}